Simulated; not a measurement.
{"series": "On the (100) face of a rock-salt oxide, a metal atom takes 2 Cl and then 1 TMEDA", "what_changes": "the compound", "about": "These values are gathered from the members' own records, and the series may have further members that aren't given here. A pair of members is compared in the methods that have both. The methods disagree on it if two put it in opposite orders, each by more than any stated margin, and it's otherwise too close to tell if one is within that margin. Signs are counted likewise. A percentage is null where the mean size is within the margin. Agreement between methods doesn't show that they're right.", "quantities": [{"quantity": "the energy to take up the last ligand, in eV", "methods_and_checks": ["A model of a step in thermal atomic layer etching. Materials and reagents are varied systematically, so this pair needn't be a known or workable etch. Each value is the energy of its equation's right side less the left, so a large positive one is a very unfavourable step. What isn't in square brackets is a gas. Each gas is the one written molecule, though some would condense or form dimers, as those of Al and Ga do strongly. Plane-wave PAW DFT, with no zero-point terms. Learned potentials proposed the structures, r²SCAN+rVV10 converged them, and any other method is a single point on those. RPBE has no dispersion term, so can put a state that dispersion binds, as it does a large adsorbed molecule, far too high. This sort of step hasn't been checked against measurements on surfaces. With two or more ligands on the atom, one search alone can miss a far lower form. "], "members": [{"member": "CaO", "note": "[Ca with 2 Cl, 2 H] + TMEDA → [Ca with 2 Cl and 1 TMEDA, 2 H]. TMEDA is tetramethylethylenediamine. By a learned potential, the surface with 2 Cl and 1 TMEDA on its Ca atom and 2 H on its O atoms is metastable by about 0.7 eV.", "r²SCAN+rVV10": -0.92, "HSE06-D3(BJ)": -1.09, "rev-vdW-DF2": -0.77, "RPBE": 0.41, "ωB97M-V": -1.05}, {"member": "MgO", "note": "[Mg with 2 Cl, 2 H] + TMEDA → [Mg with 2 Cl and 1 TMEDA, 2 H]. TMEDA is tetramethylethylenediamine. By a learned potential, the surface with 2 Cl and 1 TMEDA on its Mg atom and 2 H on its O atoms is metastable by about 0.5 eV.", "r²SCAN+rVV10": -1.39, "HSE06-D3(BJ)": -1.54, "rev-vdW-DF2": -1.16, "RPBE": 0.36, "ωB97M-V": -1.51}, {"member": "NiO", "note": "[Ni with 2 Cl, 2 H] + TMEDA → [Ni with 2 Cl and 1 TMEDA, 2 H]. TMEDA is tetramethylethylenediamine. HSE06-D3(BJ) is less sure here.", "r²SCAN+rVV10": -2.14, "HSE06-D3(BJ)": -1.88, "rev-vdW-DF2": -1.83, "RPBE": 0.28, "ωB97M-V": -2.14}], "agreement": {"margin": 0.03, "all methods but RPBE": {"on_each_member's_sign": {"agree": 3, "disagree": 0}, "on_each_pair's_order": {"agree": 3, "disagree": 0}}, "all methods": {"on_each_member's_sign": {"agree": 0, "disagree": 3}, "on_each_pair's_order": {"agree": 3, "disagree": 0}}, "HSE06-D3(BJ) against r²SCAN+rVV10": {"on_each_member's_sign": {"agree": 3, "disagree": 0}, "on_each_pair's_order": {"agree": 3, "disagree": 0}, "mean_difference": -0.02, "mean_absolute_difference_as_percent_of_the_mean_size": 13.0, "mean_absolute_difference_in_changes_between_members_as_percent_of_their_mean_size": 35.2}, "rev-vdW-DF2 against r²SCAN+rVV10": {"on_each_member's_sign": {"agree": 3, "disagree": 0}, "on_each_pair's_order": {"agree": 3, "disagree": 0}, "mean_difference": 0.23, "mean_absolute_difference_as_percent_of_the_mean_size": 15.5, "mean_absolute_difference_in_changes_between_members_as_percent_of_their_mean_size": 13.1}, "ωB97M-V against r²SCAN+rVV10": {"on_each_member's_sign": {"agree": 3, "disagree": 0}, "on_each_pair's_order": {"agree": 3, "disagree": 0}, "mean_difference": -0.0833, "mean_absolute_difference_as_percent_of_the_mean_size": 5.6, "mean_absolute_difference_in_changes_between_members_as_percent_of_their_mean_size": 10.7}, "RPBE against r²SCAN+rVV10": {"on_each_member's_sign": {"agree": 0, "disagree": 3}, "on_each_pair's_order": {"agree": 3, "disagree": 0}, "mean_difference": 1.83, "mean_absolute_difference_as_percent_of_the_mean_size": 123.6, "mean_absolute_difference_in_changes_between_members_as_percent_of_their_mean_size": 89.3}}}, {"quantity": "the energy for the atom to leave with its ligands, in eV", "methods_and_checks": ["A model of a step in thermal atomic layer etching. Materials and reagents are varied systematically, so this pair needn't be a known or workable etch. Each value is the energy of its equation's right side less the left, so a large positive one is a very unfavourable step. What isn't in square brackets is a gas. Each gas is the one written molecule, though some would condense or form dimers, as those of Al and Ga do strongly. Plane-wave PAW DFT, with no zero-point terms. Learned potentials proposed the structures, r²SCAN+rVV10 converged them, and any other method is a single point on those. RPBE has no dispersion term, so can put a state that dispersion binds, as it does a large adsorbed molecule, far too high. This sort of step hasn't been checked against measurements on surfaces. With two or more ligands on the atom, one search alone can miss a far lower form. "], "members": [{"member": "CaO", "note": "[Ca with 2 Cl and 1 TMEDA, 2 H] → [vacancy, 2 H] + CaCl₂(TMEDA). By a learned potential, the surface with 2 Cl and 1 TMEDA on its Ca atom and 2 H on its O atoms is metastable by about 0.7 eV.", "r²SCAN+rVV10": 3.45, "HSE06-D3(BJ)": 4.03, "rev-vdW-DF2": 3.0, "RPBE": 1.13, "ωB97M-V": 3.54}, {"member": "MgO", "note": "[Mg with 2 Cl and 1 TMEDA, 2 H] → [vacancy, 2 H] + MgCl₂(TMEDA). By a learned potential, the surface with 2 Cl and 1 TMEDA on its Mg atom and 2 H on its O atoms is metastable by about 0.5 eV.", "r²SCAN+rVV10": 2.42, "HSE06-D3(BJ)": 3.01, "rev-vdW-DF2": 2.0, "RPBE": 0.13, "ωB97M-V": 2.45}, {"member": "NiO", "note": "[Ni with 2 Cl and 1 TMEDA, 2 H] → [vacancy, 2 H] + NiCl₂(TMEDA). HSE06-D3(BJ) is less sure here.", "r²SCAN+rVV10": 2.84, "HSE06-D3(BJ)": 2.77, "rev-vdW-DF2": 2.36, "RPBE": -0.21, "ωB97M-V": 2.73}], "agreement": {"margin": 0.03, "all methods but RPBE": {"on_each_member's_sign": {"agree": 3, "disagree": 0}, "on_each_pair's_order": {"agree": 2, "disagree": 1}}, "all methods": {"on_each_member's_sign": {"agree": 2, "disagree": 1}, "on_each_pair's_order": {"agree": 2, "disagree": 1}}, "HSE06-D3(BJ) against r²SCAN+rVV10": {"on_each_member's_sign": {"agree": 3, "disagree": 0}, "on_each_pair's_order": {"agree": 2, "disagree": 1}, "mean_difference": 0.367, "mean_absolute_difference_as_percent_of_the_mean_size": 14.2, "mean_absolute_difference_in_changes_between_members_as_percent_of_their_mean_size": 64.1}, "rev-vdW-DF2 against r²SCAN+rVV10": {"on_each_member's_sign": {"agree": 3, "disagree": 0}, "on_each_pair's_order": {"agree": 3, "disagree": 0}, "mean_difference": -0.45, "mean_absolute_difference_as_percent_of_the_mean_size": 15.5, "mean_absolute_difference_in_changes_between_members_as_percent_of_their_mean_size": 5.8}, "ωB97M-V against r²SCAN+rVV10": {"on_each_member's_sign": {"agree": 3, "disagree": 0}, "on_each_pair's_order": {"agree": 3, "disagree": 0}, "mean_difference": 0.00333, "mean_absolute_difference_as_percent_of_the_mean_size": 2.6, "mean_absolute_difference_in_changes_between_members_as_percent_of_their_mean_size": 19.4}, "RPBE against r²SCAN+rVV10": {"on_each_member's_sign": {"agree": 2, "disagree": 1}, "on_each_pair's_order": {"agree": 2, "disagree": 1}, "mean_difference": -2.55, "mean_absolute_difference_as_percent_of_the_mean_size": 87.9, "mean_absolute_difference_in_changes_between_members_as_percent_of_their_mean_size": 73.8}}}, {"quantity": "the energy of the whole removal from this site, in eV", "methods_and_checks": ["A model of a step in thermal atomic layer etching. Materials and reagents are varied systematically, so this pair needn't be a known or workable etch. Each value is the energy of its equation's right side less the left, so a large positive one is a very unfavourable step. What isn't in square brackets is a gas. Each gas is the one written molecule, though some would condense or form dimers, as those of Al and Ga do strongly. Plane-wave PAW DFT, with no zero-point terms. Learned potentials proposed the structures, r²SCAN+rVV10 converged them, and any other method is a single point on those. RPBE has no dispersion term, so can put a state that dispersion binds, as it does a large adsorbed molecule, far too high. This sort of step hasn't been checked against measurements on surfaces. With two or more ligands on the atom, one search alone can miss a far lower form. "], "members": [{"member": "CaO", "note": "[surface] + 2 HCl + TMEDA → [vacancy, 2 H] + CaCl₂(TMEDA).", "r²SCAN+rVV10": -1.91, "HSE06-D3(BJ)": -1.74, "rev-vdW-DF2": -1.71, "RPBE": -1.76, "ωB97M-V": -1.87}, {"member": "MgO", "note": "[surface] + 2 HCl + TMEDA → [vacancy, 2 H] + MgCl₂(TMEDA).", "r²SCAN+rVV10": -1.34, "HSE06-D3(BJ)": -1.09, "rev-vdW-DF2": -1.14, "RPBE": -0.86, "ωB97M-V": -1.32}, {"member": "NiO", "note": "[surface] + 2 HCl + TMEDA → [vacancy, 2 H] + NiCl₂(TMEDA). HSE06-D3(BJ) is less sure here.", "r²SCAN+rVV10": -1.81, "HSE06-D3(BJ)": -1.65, "rev-vdW-DF2": -1.79, "RPBE": -1.35, "ωB97M-V": -1.66}], "agreement": {"margin": 0.03, "all methods but RPBE": {"on_each_member's_sign": {"agree": 3, "disagree": 0}, "on_each_pair's_order": {"agree": 2, "disagree": 1}}, "all methods": {"on_each_member's_sign": {"agree": 3, "disagree": 0}, "on_each_pair's_order": {"agree": 2, "disagree": 1}}, "HSE06-D3(BJ) against r²SCAN+rVV10": {"on_each_member's_sign": {"agree": 3, "disagree": 0}, "on_each_pair's_order": {"agree": 3, "disagree": 0}, "mean_difference": 0.193, "mean_absolute_difference_as_percent_of_the_mean_size": 11.5, "mean_absolute_difference_in_changes_between_members_as_percent_of_their_mean_size": 15.8}, "rev-vdW-DF2 against r²SCAN+rVV10": {"on_each_member's_sign": {"agree": 3, "disagree": 0}, "on_each_pair's_order": {"agree": 2, "disagree": 1}, "mean_difference": 0.14, "mean_absolute_difference_as_percent_of_the_mean_size": 8.3, "mean_absolute_difference_in_changes_between_members_as_percent_of_their_mean_size": 31.6}, "ωB97M-V against r²SCAN+rVV10": {"on_each_member's_sign": {"agree": 3, "disagree": 0}, "on_each_pair's_order": {"agree": 3, "disagree": 0}, "mean_difference": 0.07, "mean_absolute_difference_as_percent_of_the_mean_size": 4.2, "mean_absolute_difference_in_changes_between_members_as_percent_of_their_mean_size": 22.8}, "RPBE against r²SCAN+rVV10": {"on_each_member's_sign": {"agree": 3, "disagree": 0}, "on_each_pair's_order": {"agree": 3, "disagree": 0}, "mean_difference": 0.363, "mean_absolute_difference_as_percent_of_the_mean_size": 21.5, "mean_absolute_difference_in_changes_between_members_as_percent_of_their_mean_size": 57.9}}}, {"quantity": "the energy of the whole removal from the bulk crystal, in eV", "methods_and_checks": ["A model of a step in thermal atomic layer etching. Materials and reagents are varied systematically, so this pair needn't be a known or workable etch. Each value is the energy of its equation's right side less the left, so a large positive one is a very unfavourable step. What isn't in square brackets is a gas. Each gas is the one written molecule, though some would condense or form dimers, as those of Al and Ga do strongly. Plane-wave PAW DFT, with no zero-point terms. Learned potentials proposed the structures, r²SCAN+rVV10 converged them, and any other method is a single point on those. RPBE has no dispersion term, so can put a state that dispersion binds, as it does a large adsorbed molecule, far too high. This sort of step hasn't been checked against measurements on surfaces. With two or more ligands on the atom, one search alone can miss a far lower form. "], "members": [{"member": "CaO", "note": "[Ca's share of the crystal] + 2 HCl + TMEDA → CaCl₂(TMEDA) + H₂O.", "r²SCAN+rVV10": -1.11, "HSE06-D3(BJ)": -1.02, "rev-vdW-DF2": -1.03, "RPBE": -1.38, "ωB97M-V": -1.16}, {"member": "MgO", "note": "[Mg's share of the crystal] + 2 HCl + TMEDA → MgCl₂(TMEDA) + H₂O.", "r²SCAN+rVV10": -0.89, "HSE06-D3(BJ)": -0.73, "rev-vdW-DF2": -0.88, "RPBE": -1.08, "ωB97M-V": -0.93}, {"member": "NiO", "note": "[Ni's share of the crystal] + 2 HCl + TMEDA → NiCl₂(TMEDA) + H₂O.", "r²SCAN+rVV10": -1.39, "HSE06-D3(BJ)": -1.44, "rev-vdW-DF2": -1.46, "RPBE": -1.66, "ωB97M-V": -1.41}], "agreement": {"margin": 0.03, "all methods but RPBE": {"on_each_member's_sign": {"agree": 3, "disagree": 0}, "on_each_pair's_order": {"agree": 3, "disagree": 0}}, "all methods": {"on_each_member's_sign": {"agree": 3, "disagree": 0}, "on_each_pair's_order": {"agree": 3, "disagree": 0}}, "HSE06-D3(BJ) against r²SCAN+rVV10": {"on_each_member's_sign": {"agree": 3, "disagree": 0}, "on_each_pair's_order": {"agree": 3, "disagree": 0}, "mean_difference": 0.0667, "mean_absolute_difference_as_percent_of_the_mean_size": 8.8, "mean_absolute_difference_in_changes_between_members_as_percent_of_their_mean_size": 42.0}, "rev-vdW-DF2 against r²SCAN+rVV10": {"on_each_member's_sign": {"agree": 3, "disagree": 0}, "on_each_pair's_order": {"agree": 3, "disagree": 0}, "mean_difference": 0.00667, "mean_absolute_difference_as_percent_of_the_mean_size": 4.7, "mean_absolute_difference_in_changes_between_members_as_percent_of_their_mean_size": 30.0}, "ωB97M-V against r²SCAN+rVV10": {"on_each_member's_sign": {"agree": 3, "disagree": 0}, "on_each_pair's_order": {"agree": 3, "disagree": 0}, "mean_difference": -0.0367, "mean_absolute_difference_as_percent_of_the_mean_size": 3.2, "mean_absolute_difference_in_changes_between_members_as_percent_of_their_mean_size": 6.0}, "RPBE against r²SCAN+rVV10": {"on_each_member's_sign": {"agree": 3, "disagree": 0}, "on_each_pair's_order": {"agree": 3, "disagree": 0}, "mean_difference": -0.243, "mean_absolute_difference_as_percent_of_the_mean_size": 21.5, "mean_absolute_difference_in_changes_between_members_as_percent_of_their_mean_size": 16.0}}}]}